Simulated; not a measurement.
{"formula": "BaZrSi2O7", "space_group": "P2_1/c", "property": "effective masses", "method": {"name": "r²SCAN without spin–orbit coupling or phonons, as the bare bands' conductivity masses, averaged over each edge's carriers at 300 K", "program": "The DFT code and BoltzTraP2 26.3.1"}, "notes": ["A carrier's mass is the harmonic mean over directions.", "The distance to the next band is the least at one k-point, among the states within 0.1 eV of the edge.", "Coordinates of k are in the reciprocal axes of the conventional cell.", "The remaining notes are on the crystal's structure and ground state.", "The gap in r²SCAN is typically 20 to 30% too narrow, by our tests."], "caution": "Some of these results are doubtful; see the notes after them.", "values": {"electron_mass_mₑ": 7.3, "electron_masses_by_direction_mₑ": {"along c": 4.7, "along b": 6.1, "normal to the bc plane": 32}, "electron_density_of_states_mass_mₑ": 8.3, "effective_density_of_conduction_states_at_300_K_per_cm3": 6e+20, "conduction_bottom_at": "near k = (0.17, 0, −0.04)", "distance_to_the_next_conduction_band_eV": 0.0, "hole_mass_mₑ": 6.7, "hole_masses_by_direction_mₑ": {"at 2° from c": 3.6, "along b": 7.8, "at 2° from the normal to the bc plane": 27}, "hole_density_of_states_mass_mₑ": 6.7, "effective_density_of_valence_states_at_300_K_per_cm3": 4.3e+20, "valence_top_at": "near k = (0.17, 0, −0.04)", "distance_to_the_next_valence_band_eV": 0.0}, "structure": {"cell": {"a": 7.942, "b": 8.282, "c": 10.142, "beta": 111.84}, "sites": [["Ba", "4e", 0.2199, 0.0251, 0.1995], ["Zr", "4e", 0.2432, 0.0131, 0.7539], ["Si", "4e", 0.1752, 0.7114, 0.9589], ["Si", "4e", 0.4452, 0.2448, 0.5454], ["O", "4e", 0.0191, 0.6014, 0.8463], ["O", "4e", 0.1443, 0.5996, 0.4082], ["O", "4e", 0.1879, 0.6946, 0.1209], ["O", "4e", 0.3134, 0.2216, 0.8833], ["O", "4e", 0.3441, 0.1358, 0.6258], ["O", "4e", 0.3673, 0.6504, 0.9451], ["O", "4e", 0.4934, 0.5877, 0.3671]], "relaxed_in": "r²SCAN", "starting_structure": "a guess, made by putting other elements into another crystal's structure, and relaxing or resizing it with learned potentials"}, "ground_state": {"method": "r²SCAN", "program": "dft", "energy_above_hull_meV_per_atom": 0, "magnetic_order": "none"}, "notes_on_the_results": {"on_the_method": {"known_error": "We have no test on bands as narrow as its electrons' and holes', whose masses depend strongly on the functional, and whose real carriers often hop as small polarons."}}, "run_times": {"this_property": ["r²SCAN single point with band energies, 5 runs (44 atoms, 16 k-points): from 20 s (bands at 33 k-points) to 1.7 min (bands at 320 k-points) on 16 vCPUs (AMD EPYC), summing to 5.3 min.", "BoltzTraP2, band interpolation and Boltzmann transport (44 atoms, 22 bands, 319 irreducible k-points): 8 s on 4 vCPUs (AMD EPYC).", "Together these used 85 vCPU-minutes."]}}